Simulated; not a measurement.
{"property": "local vibrational modes of a defect", "host": "monoclinic HfO₂", "formula": "HfO2", "defect": "C on a site of O", "symbol": "C_O", "charge": "+3", "space_group_of_the_host": "P2_1/c", "series": ["Local modes of an atom on a site of O in monoclinic HfO₂", "Local modes of C_O in monoclinic HfO₂, by charge", "Local modes of C_O(+3) across hosts"], "method": "Every value is calculated by DFT, and not measured, in the plane-wave PAW program VASP 6.6.1, and is in the meta-GGA r²SCAN unless it's under another method's name. The cell has 96 sites, on the lattice of r²SCAN in our DFT code, with one mean-value k-point, a cutoff of 500 eV and the PAW files C_GW_new, Hf_sv_GW and O_GW_new. Its charge has a uniform background, and its forces no correction for that. Each run began with a rough one in PBEsol, from neutral atoms, whose mismatch in charge can set off a BRMIX warning there. The form and spin that it starts from were the lowest at this charge in HSE06, in a search of many sites, shapes and spins in our DFT code, on an earlier build, in which this charge is stable for some Fermi levels. That leaves out states whose carrier spreads into the host's bands. Such a search misses a lower form in about 4% of cases. r²SCAN relaxed that start, and moved the light atom (C#1) by ±0.02 Å along three axes. The other force constants began as the perfect supercell's in r²SCAN, with guessed springs for new bonds. Those that a local mode needs were then calculated, by further moves along it, until at least 95% of it lay along calculated moves. That analysis is by our own code. To compare methods, the screened hybrid HSE06 and the GGAs PBEsol and RPBE were each set to relax the defect in that cell, and to move it there along the highest of those modes, up to three (only the highest of a degenerate set), allowing for a small change in their shape. All keep that one lattice. Each method's own would change its values. There is no dispersion term, spin–orbit coupling, temperature or zero-point expansion of the lattice.", "lab_check": "For modes of heavier atoms, r²SCAN passed a check against 45 measured lines in semiconductors, with none in an oxide. It found no mode for one. Its harmonic values of the rest were 2.0% off on average and 9% at worst, and its changes between defects in one host were 8% off, with the right sign in 269 of the 270 that were over 3%. HSE06 was about 2% off, and PBEsol and RPBE 3 to 4% too low. Over both H and heavier atoms, 45 isotope shifts were 4.6% off. Most of the measured lines were read in abstracts, reviews and tables, and no mode in a gap of the host's bands was among them.", "known_error": "In 95 defects in oxides, nitrides and other crystals with wide gaps, a cell of about twice this size changed local modes by 0.5% on average and 2.6% at most, but for one that relaxed otherwise. A 2×2×2 k-mesh changed those of about 120 defects by 0.2% on average and 3% at most. Harder PAW files at 950 eV changed 115 defects' modes by 0.5% on average and 7% at most. Moving every atom changed three defects' by at most 0.2%. A mode near a band's edge can count as local in one cell and not in another, and one can be missed if it's weakly localised, above all in a gap, or if it lies mostly on a displaced neighbour. Under 1,000 cm⁻¹ HSE06's values, which come from its forces, are now and then rough. ", "definitions": "A local mode here lies outside the perfect crystal's phonon bands (over 1% above their top, or in a gap and 2.5% clear of them), and has at least 30% of its kinetic energy on the light atoms and their neighbours. The defect's other atoms may have modes of their own, which are given apart, and only where they were calculated and lie over 2% above the bands. The point group is that of the atoms within about 3 Å of the defect, to 0.05 Å. Modes that it makes degenerate are given as one, at their mean, since the cell's shape and its k-points can split them, and can lower the point group too. Wavenumbers are harmonic unless they're called anharmonic, and are for each element's commonest isotope. Whether a mode shows in infrared absorption or Raman scattering isn't calculated. A light atom's force constants and own wavenumbers are with every other atom held, along its three principal axes, and aren't lines of a spectrum. Its quartiles are those of the wavenumbers among which its kinetic energy along that axis is shared once all atoms move. Inside the host's bands these are rough, since they rest mostly on the perfect crystal's force constants, and are no sharp lines. A small v is a vacancy.", "structure_in_r²SCAN": {"shape": "One C lies between the sites, with 2 O at 1.39 to 1.41 Å and 3 Hf at 2.31 to 2.63 Å. A 3-fold site of O is empty, 1.05 Å from the C. Of the host's other atoms, these have drawn apart: Hf–O from 2.14 to 3.10 Å.", "point_group": "C1", "atoms_Å": {"C#1": "0.000 0.000 0.000", "O#2": "0.067 -0.164 1.379", "O#3": "-0.178 -1.193 -0.736", "Hf#4": "1.934 -0.678 -1.070", "Hf#5": "-1.341 1.958 -0.603", "Hf#6": "1.325 1.640 1.580"}, "largest_force_left_eV/Å": 0.009}, "electrons_in_r²SCAN": {"net_spin_μB": 1, "moments_in_the_atoms'_spheres_μB": {"C#1": 0.36, "O#2": 0.09, "O#3": 0.07, "Hf#4": 0.12, "Hf#5": 0.08}, "least_gap_within_one_spin_at_the_k_point_eV": 3.05, "energies_of_other_net_spins_above_it_unrelaxed_eV": {"3 μB": 4.63}}, "top_of_the_host's_phonon_bands_in_r²SCAN": "820 cm⁻¹, from the force constants of a perfect cell of 144 sites. Those lack the long-range field of the longest longitudinal optical waves, which may lie higher, or in a gap. Without that field a gap among the optical bands can also close, and a mode in it then isn't listed.", "local_modes": [{"r²SCAN_wavenumber_cm⁻¹": 1031, "degeneracy": 1, "lies": "26% above the host's phonon bands", "shares_of_its_kinetic_energy": {"C#1": 0.61, "O#2": 0.29, "O#3": 0.09}, "moves_for_a_longest_of_1": {"C#1": "0.16 0.67 -0.73", "O#2": "-0.05 -0.23 0.55", "O#3": "-0.08 -0.32 -0.03"}, "changes_of_bonds_with_those_moves": {"C#1–O#2": 1.37, "C#1–O#3": 0.5, "C#1–Hf#4": -0.28, "C#1–Hf#5": -0.63}, "isotopes_in_r²SCAN": [{"change": "¹³C in place of ¹²C at C#1", "wavenumber_cm⁻¹": 1006, "shift_cm⁻¹": -24.3}, {"change": "¹⁸O in place of ¹⁶O at O#2", "wavenumber_cm⁻¹": 1014, "shift_cm⁻¹": -16.4}], "by_method_cm⁻¹": {"r²SCAN": 1031, "HSE06": 1083, "PBEsol": 1026, "RPBE": 1012}, "methods'_range_as_%_of_their_mean": 6.8}, {"r²SCAN_wavenumber_cm⁻¹": 927, "degeneracy": 1, "lies": "13% above the host's phonon bands", "motion": "C#1 moves to and fro between O#2 and O#3, lengthening one distance as it shortens the other: an asymmetric stretch.", "shares_of_its_kinetic_energy": {"C#1": 0.64, "O#3": 0.25, "O#2": 0.06}, "moves_for_a_longest_of_1": {"C#1": "0.09 0.70 0.71", "O#2": "-0.03 -0.01 -0.26", "O#3": "-0.17 -0.48 -0.18"}, "changes_of_bonds_with_those_moves": {"C#1–O#2": -0.88, "C#1–O#3": 1.49, "C#1–Hf#4": 0.47, "C#1–Hf#5": -0.33, "C#1–Hf#6": -0.92}, "isotopes_in_r²SCAN": [{"change": "¹³C in place of ¹²C at C#1", "wavenumber_cm⁻¹": 904, "shift_cm⁻¹": -23.0}, {"change": "¹⁸O in place of ¹⁶O at O#3", "wavenumber_cm⁻¹": 913, "shift_cm⁻¹": -13.3}], "by_method_cm⁻¹": {"r²SCAN": 927, "HSE06": 998, "PBEsol": 949, "RPBE": 925}, "methods'_range_as_%_of_their_mean": 7.6}], "light_atoms_in_r²SCAN": [{"atom": "C#1", "neighbours_Å": {"O#2": 1.391, "O#3": 1.413, "Hf#4": 2.312, "Hf#5": 2.448, "Hf#6": 2.635}, "principal_axes": [{"axis": "0.21 0.57 -0.80", "force_constant_eV/Å²": 31.4, "own_wavenumber_cm⁻¹": 843, "quartiles_cm⁻¹": [420, 1030, 1030]}, {"axis": "-0.12 -0.79 -0.60", "force_constant_eV/Å²": 26.6, "own_wavenumber_cm⁻¹": 776, "quartiles_cm⁻¹": [350, 930, 930]}, {"axis": "0.97 -0.22 0.09", "force_constant_eV/Å²": 10.4, "own_wavenumber_cm⁻¹": 485, "quartiles_cm⁻¹": [430, 500, 520]}]}], "bonds_by_method_Å": {"mean from C#1 to O#2 and O#3": {"r²SCAN": 1.402, "HSE06": 1.388, "PBEsol": 1.396, "RPBE": 1.406}}, "host_crystal": {"primitive_cell_Å": ["5.1136 0.0000 -0.0068", "0.0000 5.1816 0.0000", "-0.8647 0.0000 5.2237"], "supercell_matrices": {"96 sites": [[0, 0, -2], [2, 0, 1], [-1, -2, 0]]}}, "run_times": ["r²SCAN relaxation, force constants and local modes, in VASP, in the small cell (96 atoms): 4,536 s on 32 vCPUs (AMD EPYC).", "HSE06 relaxation and displacements, in VASP, in the small cell (96 atoms): 9,829 s on 32 vCPUs (AMD EPYC).", "PBEsol relaxation and displacements, in VASP, in the small cell (96 atoms): 931 s on 32 vCPUs (AMD EPYC).", "RPBE relaxation and displacements, in VASP, in the small cell (96 atoms): 1,112 s on 32 vCPUs (Intel Xeon).", "r²SCAN single point at another spin, in VASP, in the small cell (96 atoms): 707 s on 32 vCPUs (AMD EPYC)."]}